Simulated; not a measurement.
{"series": "Adsorption of the compounds MCl5 on 4H-SiC(0001), with one OH on each top Si atom", "what_changes": "the central atom M", "about": "These values are gathered from the members' own records, and the series may have further members that aren't given here. A pair of members is compared in the methods that have both. The methods disagree on it if two put it in opposite orders, each by more than any stated margin, and it's otherwise too close to tell if one is within that margin. Signs are counted likewise. A percentage is null where the mean size is within the margin. Agreement between methods doesn't show that they're right.", "quantities": [{"quantity": "adsorption energy, in eV", "methods_and_checks": ["Plane-wave PAW DFT, with one adsorbate in a periodic slab's cell. A learned potential proposed the poses, r²SCAN+rVV10 relaxed the best, and the other functionals took its lowest structure, which they relaxed again on metals and left as it was elsewhere, so another form may be lower in them. Each value is for the lowest structure found in which the adsorbate stays whole, counted from the clean slab and the free adsorbate, and is negative for binding. A member that reacted in every start, or in effect in its lowest structure, is missing. Reactions weren't searched for and no barrier was calculated, so a member with no remark on a lower product may be only metastable too. Members can also differ in their cell, as each one's coverage shows, and unlike surfaces in their slab's thickness and in how fully they're ended."], "members": [{"member": "MoCl5", "note": "1.0 per nm²; no bond to the surface; its class is unchecked against measurements; its own record has a doubt", "r²SCAN+rVV10": -0.5, "rev-vdW-DF2": -0.39, "RPBE-D3": -0.44, "HSE06-D3": -0.61}, {"member": "TaCl5", "note": "1.0 per nm²; no bond to the surface; its class is unchecked against measurements", "r²SCAN+rVV10": -0.47, "rev-vdW-DF2": -0.37, "RPBE-D3": -0.43, "HSE06-D3": -0.58, "ωB97M-V": -0.54}, {"member": "WCl5", "note": "1.0 per nm²; no bond to the surface; its class is unchecked against measurements", "r²SCAN+rVV10": -0.46, "rev-vdW-DF2": -0.37, "RPBE-D3": -0.45, "HSE06-D3": -0.58, "ωB97M-V": -0.51}], "agreement": {"margin": 0.05, "all methods": {"on_each_member's_sign": {"agree": 3, "disagree": 0}, "on_each_pair's_order": {"agree": 0, "disagree": 0, "too_close_to_tell": 3}}, "rev-vdW-DF2 against r²SCAN+rVV10": {"on_each_member's_sign": {"agree": 3, "disagree": 0}, "on_each_pair's_order": {"agree": 0, "disagree": 0, "too_close_to_tell": 3}, "mean_difference": 0.1, "mean_absolute_difference_as_percent_of_the_mean_size": 21.0, "mean_absolute_difference_in_changes_between_members_as_percent_of_their_mean_size": null}, "RPBE-D3 against r²SCAN+rVV10": {"on_each_member's_sign": {"agree": 3, "disagree": 0}, "on_each_pair's_order": {"agree": 0, "disagree": 0, "too_close_to_tell": 3}, "mean_difference": 0.0367, "mean_absolute_difference_as_percent_of_the_mean_size": 7.7, "mean_absolute_difference_in_changes_between_members_as_percent_of_their_mean_size": null}, "HSE06-D3 against r²SCAN+rVV10": {"on_each_member's_sign": {"agree": 3, "disagree": 0}, "on_each_pair's_order": {"agree": 0, "disagree": 0, "too_close_to_tell": 3}, "mean_difference": -0.113, "mean_absolute_difference_as_percent_of_the_mean_size": 23.8, "mean_absolute_difference_in_changes_between_members_as_percent_of_their_mean_size": null}, "ωB97M-V against r²SCAN+rVV10": {"on_each_member's_sign": {"agree": 2, "disagree": 0}, "on_each_pair's_order": {"agree": 0, "disagree": 0, "too_close_to_tell": 1}, "mean_difference": -0.06, "mean_absolute_difference_as_percent_of_the_mean_size": 12.9, "mean_absolute_difference_in_changes_between_members_as_percent_of_their_mean_size": null}}}]}